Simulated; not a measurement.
{"formula": "Y3SbS", "space_group": "Cmcm", "property": "plasma frequency and Fermi velocity", "method": {"name": "r²SCAN+rVV10", "program": "The DFT code and BoltzTraP2 26.3.1", "known_error": "In our tests on 28 metals, its plasma frequencies missed the measured ones by 13% in the median and were mostly too high, most of all in the magnets Fe and FeSn, at 1.7 and 2.6 times the measured."}, "notes": ["BoltzTraP2 interpolated the bands from 144 irreducible k-points. The sums over the Fermi surface are at 300 K, without spin–orbit coupling. The plasma frequency is Drude's, unscreened. All electrons are taken to have one mean free path λ, which isn't calculated. Correlations that make electrons heavier are left out.", "These are the figures of the magnetic order that is given, and can change much with that order."], "caution": "The crystal's structure or ground state is in some doubt; see the notes after the results.", "structure": {"cell": {"a": 4.118, "b": 12.507, "c": 9.932}, "sites": [["Y", "4c", 0, 0.0687, 0.25], ["Y", "8f", 0, 0.3626, 0.0533], ["Sb", "4c", 0, 0.7519, 0.25], ["S", "4a", 0, 0, 0]], "relaxed_in": "r²SCAN+rVV10", "starting_structure": "a guess, made by putting other elements into another crystal's structure, and relaxing or resizing it with learned potentials"}, "values": {"plasma_frequency_eV": 2.29, "rms_fermi_velocity_1e5_m_per_s": 3.24, "resistivity_times_mean_free_path_1e-16_ohm_m2": 32.5, "lowest_plasma_frequency_eV": 1.88, "highest_plasma_frequency_eV": 2.86, "resistivity_times_mean_free_path_along_best_axis_1e-16_ohm_m2": 22.5, "resistivity_times_mean_free_path_along_worst_axis_1e-16_ohm_m2": 46.2, "spin_polarisation_of_current_percent": 26}, "ground_state": {"method": "r²SCAN+rVV10", "program": "dft", "energy_above_hull_meV_per_atom": 0, "magnetic_order": "ferromagnetic", "kind_of_order_is_decided_in_this_method": false}, "notes_on_the_results": {"notes": ["The plasma frequency is 2.86 eV along a, 2.01 along b and 1.88 along c, with a root mean square of 2.29.", "The resistivity times λ is 22.5 × 10⁻¹⁶ Ω m² along a, 38.2 along b and 46.2 along c, with a harmonic mean of 32.5.", "The mean plasma frequency is 1.82 eV for the majority spin and 1.39 eV for the minority spin, which add in squares. In these sums the two spins have 0.32 and 0.17 states per eV and atom, with root-mean-square velocities of 3.18 and 3.34 × 10⁵ m/s. With one relaxation time, the current's spin polarisation is 26%, in favour of the majority spin.", "The remaining notes are on the crystal's structure and ground state.", "Learned potentials relaxed some other structures of this formula and put them higher, and DFT didn't calculate them, so one may still be lower.", "The magnetic order is undecided, since the lowest states are too close to rank with confidence. DFT often gives a metal weak moments that the real one lacks, so this one's may not be real."]}, "run_times": {"this_property": ["r²SCAN+rVV10 single point with band energies, 3 runs (10 atoms, 400 k-points, spin-polarised): from 29 s (bands at 66 k-points) to 44 s (bands at 320 k-points) on 16 vCPUs (AMD EPYC), summing to 1.8 min.", "BoltzTraP2, band interpolation and Boltzmann transport, 2 runs (10 atoms, 11 bands): 3 s (66 irreducible k-points) and 3 s (144 irreducible k-points) on 4 vCPUs (AMD EPYC).", "Together these used 30 vCPU-minutes."]}}